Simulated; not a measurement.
{"property": "nucleation of a metal on a surface: a small cluster, flat against heaped", "metal": "Pd", "atoms": 4, "substrate": "Ag(111)", "series": ["Pd clusters on Ag(111), by the number of atoms", "Clusters of 4 atoms on Ag(111), by the metal", "Clusters of 4 Pd atoms, by the substrate"], "slab": "The slab was cut from the bulk crystal, and its lowest 32 atoms are held. Its cell has 64 atoms.", "method": "Plane-wave PAW DFT, with a dipole correction, a 3×3 k-mesh and 0.15 eV of Gaussian smearing, from which the energies are extrapolated to none. r²SCAN+rVV10 (cutoff 450 eV) chose the structures. RPBE (420 eV) and PBEsol (420 eV) relaxed those again wherever they give a value, with no wider search. Each of these has its own lattice constant. In the DFT code each final energy had a search for lower electronic states with collinear spins, which doesn't try every magnetic order. There is no spin–orbit, zero-point or thermal term, and no vibrations were calculated. The free atom is in each method's lowest state, which needn't be the real atom's.", "search": "The learned potentials PET-MAD-S v1.6.0 and PET-OMat-S v1.0.0 (with D3) relaxed 200 random, grown and altered starts, and any that split or came within 4.3 Å of its periodic image was dropped. r²SCAN+rVV10 at 450 eV on a 2×2 k-mesh shifted off Γ began to relax 17 of their low structures, and went on with 9, of which 4 had the full settings. A potential also chose some of the relaxations' steps, but every structure here ends on DFT's own forces (at most 0.06 eV/Å, or 0.08 in the other relaxed methods).", "definitions": "A cluster is heaped if an atom sits on top of others, or stands over 1.2 Å above one and clearly further from the slab, so an upright one counts. Any other is called flat, and can be tilted, puckered or even three-dimensional. Either may be a saddle. One under which a bond of the slab has parted counts apart, as reacted. Reactions, alloying and defects weren't searched for. But for their difference, the energies are of the lower of flat and heaped, and a positive binding is a gain.", "known_errors": "This method missed our own marks against measurements. In r²SCAN+rVV10, dimers' binding on metals had a median error of 47% (0.09 eV; always guessing the measured median gives 34%), too strong in 6 of 14, with the right sign in 10 of 11 changes over 0.1 eV. Lone atoms' binding, nearly all on metals, had a median error of 26% (0.53 eV; always guessing the measured median gives 15%), too strong in 21 of 26, with the right sign in 48 of 62 changes over 0.1 eV. Whether the flat cluster of six is the lower gave the observed wetting in 50 of 59 pairs, and wrongly said 'wets' in 9 and 'does not wet' in 0, while guessing that metals alone are wetted gets 50. No nitride, silica or passivated face was among these. A search of twice the effort from another seed, on 25 random pairs of this sort, ended over 0.1 eV lower for 8 of 129 structures and as much higher for 1 (by at most 1.2 eV, or 11% of that one's binding against free atoms). It found 6 forms that the first hadn't, and missed 3. With a denser mesh (and a metal one layer thicker) or a wider sheet, the binding per atom of 12 clusters of four against free atoms moved by at most 0.09 eV (2%). Heaped less flat moved by at most 0.11 eV (10% of its mean size), but for one case whose new search missed the lowest heap, by 2.0 eV.", "doubts": ["Bulk Pd is magnetic in r²SCAN+rVV10 and RPBE, which the real metal isn't.", "Some of these results are doubtful; see the notes after them."], "energies_eV": {"heaped less flat, for the whole cluster (positive if flat is lower)": {"r²SCAN+rVV10": 1.14, "RPBE": 0.74, "PBEsol": 1.0}, "binding per atom, against lone adatoms": {"r²SCAN+rVV10": 0.48, "RPBE": 0.35, "PBEsol": 0.52}, "binding of the last atom, against a lone adatom": {"r²SCAN+rVV10": 0.76, "RPBE": 0.55, "PBEsol": 0.83}, "energy per atom over the bulk metal": {"r²SCAN+rVV10": 0.89, "RPBE": 0.67, "PBEsol": 0.95}, "binding per atom, against free atoms": {"r²SCAN+rVV10": 3.55, "RPBE": 2.42, "PBEsol": 3.5}, "binding against two clusters, of 2 and 2 atoms": {"r²SCAN+rVV10": 1.06, "RPBE": 0.78, "PBEsol": 1.16}}, "agreement_on_the_sign": {"heaped less flat, for the whole cluster (positive if flat is lower)": "all 3 methods agree", "binding per atom, against lone adatoms": "all 3 methods agree"}, "reacted_over_the_lowest_intact_in_r²SCAN+rVV10_eV": -0.33, "structures_in_r²SCAN+rVV10": {"surface_cell_ang": [[11.53, 0.0], [5.77, 9.99]], "flat": {"shape": "planar", "raised_atoms": 0, "distances_between_neighbours_ang": [2.7, 2.7, 2.7, 2.71, 2.74], "each_atom's_nearest_in_the_slab_ang": ["Ag 2.70, Ag 2.72, Ag 2.73", "Ag 2.70, Ag 2.72, Ag 2.72", "Ag 2.66, Ag 2.67, Ag 2.73", "Ag 2.69, Ag 2.70, Ag 2.70"], "heights_over_the_clean_slab's_highest_atom_but_H_ang": [2.06, 2.06, 2.04, 2.06], "largest_move_of_a_slab_atom_but_H_ang": 0.16, "bader_charge_e": -0.51, "atoms'_Hirshfeld_moments_muB": [0.0, 0.0, 0.0, 0.0], "moment_of_the_cell_muB": 0.0, "work_function_eV": 4.58, "binding_within_the_cluster_lifted_off_and_frozen_eV": 6.09, "binding_of_that_frozen_cluster_to_the_slab_eV": 8.1, "distance_to_its_periodic_image_ang": 7.8, "atoms_from_its_middle_ang": ["Pd 0.69 -1.18 0.00", "Pd -0.69 1.18 0.01", "Pd -2.01 -1.18 -0.01", "Pd 2.01 1.18 0.01"], "nearest_slab_atoms_ang": ["Ag -0.71 -2.17 -2.12", "Ag -2.24 0.45 -2.11", "Ag 0.69 0.40 -2.21", "Ag 2.15 2.95 -2.02", "Ag 2.20 -2.12 -2.03", "Ag -0.73 2.96 -2.03", "Ag 3.62 0.38 -2.01", "Ag -3.63 -2.10 -2.01"]}, "heaped": {"shape": "three-dimensional", "raised_atoms": 1, "distances_between_neighbours_ang": [2.59, 2.59, 2.59, 2.75, 2.75, 2.75], "each_atom's_nearest_in_the_slab_ang": ["Ag 2.67, Ag 2.67, Ag 2.71", "Ag 2.67, Ag 2.67, Ag 2.71", "Ag 4.48", "Ag 2.67, Ag 2.67, Ag 2.71"], "heights_over_the_clean_slab's_highest_atom_but_H_ang": [2.02, 2.02, 4.06, 2.02], "largest_move_of_a_slab_atom_but_H_ang": 0.1, "bader_charge_e": -0.35, "atoms'_Hirshfeld_moments_muB": [0.1, 0.1, 0.3, 0.1], "moment_of_the_cell_muB": 0.7, "work_function_eV": 4.42, "binding_within_the_cluster_lifted_off_and_frozen_eV": 7.38, "binding_of_that_frozen_cluster_to_the_slab_eV": 5.67, "distance_to_its_periodic_image_ang": 8.8, "atoms_from_its_middle_ang": ["Pd -1.38 -0.80 -0.51", "Pd 0.00 1.59 -0.51", "Pd 0.00 0.00 1.53", "Pd 1.38 -0.79 -0.51"], "nearest_slab_atoms_ang": ["Ag 0.00 -1.74 -2.60", "Ag 1.50 0.87 -2.60", "Ag -1.51 0.87 -2.60", "Ag 0.00 3.38 -2.54", "Ag 2.93 -1.69 -2.54", "Ag -2.93 -1.69 -2.54"]}, "reacted": {"shape": "planar", "distances_between_neighbours_ang": [2.67, 2.68, 2.79, 2.89], "each_atom's_nearest_in_the_slab_ang": ["Ag 2.65, Ag 2.68, Ag 2.69, Ag 2.91", "Ag 2.66, Ag 2.66", "Ag 2.77, Ag 2.77, Ag 2.78, Ag 2.81, Ag 2.81, Ag 2.86", "Ag 2.66, Ag 2.67"], "heights_over_the_clean_slab's_highest_atom_but_H_ang": [2.01, 2.0, -0.14, 2.02], "slab_bonds_parted": {"Ag–Ag": 11}, "largest_move_of_a_slab_atom_but_H_ang": 2.87, "bader_charge_e": -0.69, "atoms'_Hirshfeld_moments_muB": [0.0, 0.0, 0.0, 0.0], "moment_of_the_cell_muB": 0.0, "work_function_eV": 4.46, "distance_to_its_periodic_image_ang": 5.9, "atoms_from_its_middle_ang": ["Pd 1.39 -2.90 0.54", "Pd 0.03 -0.36 0.52", "Pd -0.02 1.23 -1.61", "Pd -1.40 2.03 0.55"], "nearest_slab_atoms_ang": ["Ag -0.11 -3.81 -1.44", "Ag -2.97 1.19 -1.44", "Ag -1.53 -1.29 -1.43", "Ag 1.42 -1.24 -1.57", "Ag -1.46 3.71 -1.53", "Ag 2.86 -3.76 -1.53", "Ag -0.06 2.88 -3.84", "Ag 1.38 0.38 -3.85", "Ag -1.51 0.38 -3.80", "Ag 2.79 1.21 -1.43", "Ag 1.36 3.68 -1.43", "Ag 2.87 -5.41 0.67"]}}, "lone_adatom": {"binding_against_the_free_atom_eV": {"r²SCAN+rVV10": 3.07, "RPBE": 2.07, "PBEsol": 2.97}, "in_r²SCAN+rVV10": {"each_atom's_nearest_in_the_slab_ang": ["Ag 2.62, Ag 2.62, Ag 2.63"], "heights_over_the_clean_slab's_highest_atom_but_H_ang": [1.94], "largest_move_of_a_slab_atom_but_H_ang": 0.08, "bader_charge_e": -0.16, "atoms'_Hirshfeld_moments_muB": [0.0], "moment_of_the_cell_muB": 0.0, "work_function_eV": 4.46}}, "free_atom's_unpaired_electrons": {"r²SCAN+rVV10": 0.0, "RPBE": 0.0, "PBEsol": 0.0}, "bulk_metal_cohesive_energy_eV": {"r²SCAN+rVV10": 4.44, "RPBE": 3.09, "PBEsol": 4.44}, "clean_slab_in_r²SCAN+rVV10": {"work_function_eV": 4.53}, "other_runs": "Those of the lone adatom, the clean slab and the other references are in this pair's record of two atoms, and each smaller cluster's in its own.", "notes_on_the_results": {"doubts": ["With 4 Pd a reacted structure lies lower in r²SCAN+rVV10, so the intact ones that the energies use are only metastable."]}, "run_times": ["search for a cluster's structures on the learned potential PET-MAD-S v1.6.0 (68 atoms): 279 s on 8 vCPUs (Intel Xeon).", "search for a cluster's structures on the learned potential PET-OMat-S v1.0.0 (68 atoms): 169 s on 8 vCPUs (Intel Xeon).", "r²SCAN+rVV10 points of a first look at a cluster (first steps chosen on PET-MAD-S v1.6.0, corrected to them), in the DFT code, 9 runs (68 atoms): 17 to 36 s each on one H100.", "r²SCAN+rVV10 points of a first look at a cluster (first steps chosen on PET-OMat-S v1.0.0, corrected to them), in the DFT code, 8 runs (68 atoms): 15 to 30 s each on one H100.", "r²SCAN+rVV10 points that relax a cluster (first steps chosen on PET-OMat-S v1.0.0, corrected to them), in the DFT code, 2 runs (68 atoms): 18 to 27 s each on one H100.", "r²SCAN+rVV10 points that relax a cluster, with the search for lower states (first steps chosen on PET-OMat-S v1.0.0, corrected to them), in the DFT code, 2 runs (68 atoms): 36 to 56 s each on one H100.", "r²SCAN+rVV10 points that relax a cluster, with the search for lower states (first steps chosen on PET-MAD-S v1.6.0, corrected to them), in the DFT code, 2 runs (68 atoms): 83 s each on one H100.", "RPBE points that relax a cluster, with the search for lower states (first steps chosen on PET-OMat-S v1.0.0, corrected to them), in the DFT code (68 atoms): 26 s on one H100.", "PBEsol points that relax a cluster, with the search for lower states (first steps chosen on PET-OMat-S v1.0.0, corrected to them), in the DFT code (68 atoms): 26 s on one H100.", "r²SCAN+rVV10 single points of a cluster lifted off its slab, with the search for lower states, in the DFT code, 2 runs (4 atoms): 10 to 23 s each on one H100.", "RPBE points that relax a cluster, with the search for lower states (first steps chosen on PET-MAD-S v1.6.0, corrected to them), in the DFT code (68 atoms): 40 s on one H100.", "PBEsol points that relax a cluster, with the search for lower states (first steps chosen on PET-MAD-S v1.6.0, corrected to them), in the DFT code (68 atoms): 35 s on one H100."]}